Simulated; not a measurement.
{"reaction": "Ga(C2H5)(OH)2 + H2O → Ga(OH)3 + C2H6", "what": "Protolysis in the gas: the OH of H2O takes the place of C2H5 on Ga, and that leaves with its H.", "about": "One reaction of two uncharged molecules in the gas. The first is a precursor for atomic layer or chemical vapour deposition, a fragment of one or the product of its earlier exchanges, and the other a co-reactant, etchant, by-product or radical that it may meet. Such reactions run where doses overlap, and are only analogues of those on a surface. The reaction was listed by rule, so the same pair may react faster in another way, and its molecules may never have been made. Each is taken as a monomer, though some, such as BH3 and many of Al's, dimerise. Formulas show which atoms are joined, and no multiple bonds.", "method": {"program": "PySCF 2.15.1, in Gaussian basis sets with density fitting. Elements beyond Kr have scalar-relativistic core potentials, and lighter ones no relativity.", "search": "The learned potential OrbMol-v2 searched each molecule's shapes, conformers and spins. It sought the path from random guesses with the bonds half made, and by drawing the free molecules together, and followed each saddle down on both sides. Isomers of one complex are taken to interconvert freely.", "structures": "The lowest few forms of each molecule and the lowest path's saddles were relaxed in ωB97X-D3(BJ), in def2-TZVP with def2-SVP on C and H. So were that path's intermediates, and the reactants' complex and the deepest one where the potential binds them by over 34 kJ/mol, in one whole spin. That functional also gave the harmonic vibrations (by finite differences), the dipoles, the Mayer bond orders and the Hirshfeld charges, whose free atoms are spherical, spin-restricted Hartree–Fock ones.", "energies": "Single points on those structures in def2-TZVPD, with no counterpoise correction. ωB97M-V is the main method, and each molecule has the spin that is lowest in it. Open shells are unrestricted, and so is a singlet saddle, pair's complex or molecule with a partly filled d shell, where ωB97X-D3(BJ) finds that lower. Those states were tested for stability only in that functional, from which the others start. The d⁰ molecules of Cr, Ru and Os were tested too, unless a doubt says otherwise, but are taken as open shells only where all four functionals prefer that by 8 kJ/mol or more, since exact exchange favours it. Other singlet molecules are restricted and untested. r²SCAN has no exact exchange, and usually puts barriers too low. Spin–orbit coupling is left out, but for the levels of free O, OH and halogen atoms, which are from separate first-order PBE0 runs in our DFT code.", "CCSD(T)": "On restricted Hartree–Fock orbitals with a frozen core, in def2-TZVPP, plus MP2's change on going to def2-QZVPP. It isn't extrapolated to a complete basis. Transition metals' outer s and p shells, and the d shells of Ga to Br and In to I, are correlated in these valence bases with no counterpoise correction, which overbinds their saddles and complexes (by up to 26 kJ/mol, or 39%, in a few tests in MP2).", "thermal_terms": "Ideal gases at 1 bar, of rigid rotors with unscaled harmonic vibrations, each in one conformer. The entropy of modes under about 100 cm⁻¹ is damped by Grimme's formula. All the methods share these terms.", "rates": "Transition-state theory from the free reactants over each saddle, with Eckart's tunnelling. That is in series with their meeting, as hard spheres 5 Å across, and with the products' parting, by detailed balance with such a meeting (or for a single product, with its falling apart at kT/h). They're forward rates, in the limit of high pressure, with any complex in a steady state. An error of 10 kJ/mol changes one eightfold at 300 °C. The shared entropies' error can be tenfold too, and isn't in the spread."}, "known_errors": ["Against measurements on small molecules, ωB97M-V missed three of our five marks. Its reaction enthalpies are off by 7 kJ/mol on average (8%) in 27 cases with no transition metal, which passed, and by 20 (24%) in 14 with one, which missed. Its 16 rates of abstraction are off threefold on average, which passed. Its 12 other rates are off twentyfold, and their changes between like cases by 106%, which missed. The worst are its only two of transition metals: Ti(NMe2)4 with NH3 is ten million times too slow, for no known reason, and Fe(CO)4 with H2, which changes spin, 20,000 times too fast. Its 20 activation energies are off by 7 kJ/mol (42%), which missed. In that order CCSD(T), which lacks that Ti case, is off by 6%, 16%, elevenfold, eightfold and 21%. Four more cases have no calculated rate. Nearly all the rates are of silanes and germanes, and none is of Mo, W, Ru, Rh or Ir, nor of an exchange between centres, a silylation, an addition to an oxo or a transfer of O.", "In 47 random cases with a rate, most of them small, a separate search from other random starts gave one over ten times higher in 1 (2%), by 300,000 times, and over ten times lower in 2.", "DFT refines only the potential's lowest saddle for a stage, unless that fails. "], "molecules": {"Ga(C2H5)(OH)2": {"spin": "singlet", "reacting_bonds": ["Ga–C 1.95 Å, order 1.04"], "charges_e": ["Ga +0.60"], "dipole_D": 2.42, "symmetry_number": 1}, "H2O": {"spin": "singlet", "reacting_bonds": ["H–O 0.96 Å, order 1.00"], "dipole_D": 2.05, "symmetry_number": 2}, "Ga(OH)3": {"spin": "singlet", "reacting_bonds": ["Ga–O 1.78 Å, order 1.16"], "charges_e": ["Ga +0.69"], "dipole_D": 0.01, "symmetry_number": 3}, "C2H6": {"spin": "singlet", "reacting_bonds": ["H–C 1.10 Å, order 0.98"], "dipole_D": 0.0, "symmetry_number": 6}}, "reaction_enthalpy_at_298_K_kJ_mol": {"ωB97M-V": -60.7, "PW6B95-D3(BJ)": -63.7, "PBE0-D3(BJ)": -57.8, "r²SCAN-D4": -65.3, "CCSD(T)": -60.8, "range": "7.5 kJ/mol, 12% of their mean size", "signs": "agree"}, "of_which_zero_point_kJ_mol": 5.5, "reaction_entropy_at_298_K_J_mol_K": -11.2, "ωB97M-V_reaction_free_energy_at_1_bar_kJ_mol": {"100 °C": -57.0, "200 °C": -56.4, "300 °C": -55.8, "400 °C": -55.2}, "paths": [{"whole_spin": "singlet", "tries": 208, "path": "The lowest found. A lower one may exist.", "stages": [{"saddle_between": "the reactants' complex and the products' complex, by descents on the potential, whose saddle is like this one", "imaginary_mode_cm-1": "1445i", "enthalpy_over_the_free_reactants_at_298_K_kJ_mol": {"ωB97M-V": 69.5, "PW6B95-D3(BJ)": 71.3, "PBE0-D3(BJ)": 61.1, "r²SCAN-D4": 50.3, "CCSD(T)": 71.7, "range": "21.4 kJ/mol, 33% of their mean size", "signs": "agree"}, "of_which_zero_point_kJ_mol": -3.1, "entropy_at_298_K_J_mol_K": -147.0, "parting": ["Ga–C 2.16 Å, order 0.58", "H–O 1.24 Å, order 0.45"], "forming": ["Ga–O 1.97 Å, order 0.61", "H–C 1.44 Å, order 0.40"], "other_bonds_between_the_two": ["Ga–H 1.83 Å, order 0.13"], "charge_on_the_first_reactants_atoms_e": 0.02, "structure_Å": "Ga 0.00 0.00 0.00; C -1.34 1.40 -0.95; H -1.23 1.86 -1.96; H -1.95 0.51 -1.17; C -2.07 2.33 0.02; H -1.50 3.26 0.19; H -2.21 1.85 1.00; H -3.07 2.63 -0.36; O -0.34 0.03 1.76; H -0.28 -0.83 2.17; O 0.26 -1.58 -0.81; H 0.70 -1.51 -1.66; O 1.26 1.41 -0.53; H 1.60 1.95 0.20; H 0.07 1.64 -0.81"}], "lowest_complexes_found": [{"what": "the reactants' complex", "enthalpy_over_the_free_reactants_at_298_K_kJ_mol": {"ωB97M-V": -58.4, "PW6B95-D3(BJ)": -53.2, "PBE0-D3(BJ)": -55.5, "r²SCAN-D4": -60.8, "range": "7.6 kJ/mol, 13% of their mean size", "signs": "agree"}, "entropy_at_298_K_J_mol_K": -134.2, "parting": ["Ga–C 1.95 Å, order 1.03", "H–O 0.97 Å, order 0.94"], "forming": ["Ga–O 2.16 Å, order 0.36", "H–C 3.77 Å, order 0.00"], "charge_on_the_first_reactants_atoms_e": -0.18}]}], "rates": {"°C": [100, 200, 300, 400], "log10_rate_constant_cm3_per_molecule_and_s": {"ωB97M-V": [-23.1, -21.1, -19.8, -18.8], "PW6B95-D3(BJ)": [-23.3, -21.3, -19.9, -18.9], "PBE0-D3(BJ)": [-21.9, -20.2, -19.0, -18.1], "r²SCAN-D4": [-20.4, -19.0, -18.0, -17.3], "CCSD(T)": [-23.4, -21.4, -20.0, -18.9], "range": [3.0, 2.4, 2.0, 1.6]}, "ωB97M-V_log10_chance_per_collision": [-13.8, -11.9, -10.6, -9.6], "ωB97M-V_limited_at_300_°C_by": "a saddle", "ωB97M-V_tunnelling_factor_at_the_highest_saddle": [5.2, 2.5, 1.8, 1.5]}, "run_times": ["search over shapes, conformers and spins, with the learned potential OrbMol-v2, 4 runs (3 to 12 atoms): 12 to 40 s each on 4 vCPUs (AMD EPYC, Intel Xeon).", "ωB97X-D3(BJ) relaxations and vibrations, and single points in four functionals, in PySCF, 2 runs (7 to 12 atoms): 96 to 321 s each on 8 vCPUs (AMD EPYC).", "ωB97X-D3(BJ) relaxations and vibrations, and single points in four functionals, in PySCF, 2 runs (3 to 8 atoms): 18 to 34 s each on 4 vCPUs (AMD EPYC).", "search for a reaction's path, with the learned potential OrbMol-v2, 2 runs (15 atoms): 247 to 366 s each on 16 vCPUs (AMD EPYC, Intel Xeon).", "ωB97X-D3(BJ) saddle search and vibrations, and single points in four functionals, in PySCF (15 atoms): 752 s on 8 vCPUs (Intel Xeon).", "ωB97X-D3(BJ) relaxation of a complex, its vibrations, and single points in four functionals, in PySCF (15 atoms): 469 s on 8 vCPUs (AMD EPYC).", "CCSD(T) in a triple-zeta basis, and MP2 in that and a quadruple-zeta one, in PySCF, 2 runs (12 to 15 atoms): 792 to 1,153 s each on 16 vCPUs (AMD EPYC, Intel Xeon).", "CCSD(T) in a triple-zeta basis, and MP2 in that and a quadruple-zeta one, in PySCF, 2 runs (3 to 8 atoms): 5 to 32 s each on 4 vCPUs (AMD EPYC, Intel Xeon).", "CCSD(T) in a triple-zeta basis, and MP2 in that and a quadruple-zeta one, in PySCF (7 atoms): 174 s on 8 vCPUs (Intel Xeon)."]}